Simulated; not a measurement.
{"material": "P-3m1 GeSb₄Te₇(0001) on I4/mmm Ba₂ZrS₄(101)", "family": "junctions of semiconductors and insulators", "design": {"substrate": "Ba2ZrS4", "film": "GeSb4Te7", "fit": 1}, "method": "Our DFT code. r²SCAN+rVV10 with PAW at 480 eV and a dipole correction, on two stoichiometric slabs that meet at one interface, in vacuum. A metal's slab is about 12 Å thick, and another's about 18 to 22 Å, or less in the densest crystals. The learned potential PET-MAD, with D3, thins the strained film, relaxes each slab's far face, and searches the placings of a few stored endings. It moves a magnetic metal, and some other magnets, only as a whole, and those thin as a usual metal does. For up to three pairs of endings, DFT then relaxes up to 6 Å on each side of the interface, with the rest of the film rigid, and the same atoms of each slab alone. The values are those of the pair with the highest work of separation less the cost of its two cuts, which is the potential's less what the bare slabs gain in DFT. Band edges are the unstrained bulk crystals' in HSE06, plus spin–orbit shifts from r²SCAN in VASP where an element is as heavy as Cu (in a magnet, only with Se, Br, Te or I). They are lined up by the atoms' potentials in each slab's middle, and followed to the interface along any field there. Where a metal's carriers enter r²SCAN's own bands, they are read just behind the relaxed atoms. The crystals were relaxed once beforehand in VASP's r²SCAN+rVV10, and PET-MAD ranked their faces.", "check_against_measurements": {"summary": "The valence offsets were compared with published measurements on 103 pairs, whatever face was measured, and the conduction offsets on 40, many of them derived from measured gaps. They were 0.91 and 0.93 eV off (root mean square). Half of the valence offsets were within 0.38 eV, but 19 missed by over 1 eV, and the worst by 3.9 eV. Sorted afterwards, those with a face that is said to be made neutral by a partly filled plane, or with a warning of a field, did no better than predicting no change, and those with a gap of over 6 eV were about 1.2 eV off. The work and the dipole are unchecked. About a fifth of the library was added after this comparison: most of its magnets, ordered alloys and semimetals, every crystal of over 24 atoms, and those with Pr, Nd or a noble gas.", "properties": {"valence offset": {"bar": "missed, with a mean error in a change of 0.92 eV, against a bar of 0.35 and 1.76 for predicting no change", "least_change_taken_as_resolved": "0.95 eV"}, "conduction offset": {"bar": "missed, with a mean error in a change of 0.70 eV, against a bar of 0.35 and 1.42 for predicting no change", "least_change_taken_as_resolved": "0.95 eV"}}}, "known_limit": "Our DFT code often warns that a k-mesh, which is shifted off Γ, lacks the crystal's symmetry. For 107 bulk crystals with that warning, the HSE06 gaps were within 0.1 eV of VASP's. Its effect on the slabs is untested.", "no_result": "The band edges of bulk GeSb₄Te₇ couldn't be calculated, so no DFT was run on the interface. The electrons did not reach self-consistency.", "run_times": ["r²SCAN+rVV10 potentials and edges of a bulk crystal in our DFT code, 2 runs (7 to 12 atoms): 7 to 17 s each on 16 vCPUs (AMD EPYC).", "HSE06 band edges of a bulk crystal in our DFT code, 2 runs (7 to 12 atoms): 10 to 36 s each on 16 vCPUs (AMD EPYC).", "structure search with the learned potential PET-MAD and D3 (260 atoms): 625 s on 16 vCPUs (Intel Xeon)."]}